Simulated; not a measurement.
{"kind": "a ferroelectric domain wall in a random alloy", "material": "Al₀.₅₇₄Sc₀.₂₁₃B₀.₂₁₃N", "phase": "wurtzite (P6₃mc), whose non-polar parent has flat hexagonal layers. That phase is assumed, and needn't be the stable one, nor switch in practice", "condition": "on its own relaxed lattice", "wall": "180° wall on (10-10), the zigzag inversion boundary IDB*", "method": "Plane-wave PAW DFT at 0 K, with no applied field and no zero-point energy, in the DFT code, whose builds are named with the runs below. The main method is r²SCAN+rVV10, on whose forces the structures were relaxed. The periodic cell has 216 sites and two walls, and is 25 Å long. The learned potential PET-MAD proposed some starts and steps.", "no_result": "On relaxing in r²SCAN+rVV10, even a single domain didn't stay polar throughout. In its two polarities, 2 and 3 of its 54 rows went nearly halfway to reversing, or further.", "run_times": ["r²SCAN+rVV10 relaxation of the unit cell, with starts or steps proposed by the learned potential PET-MAD, and its Berry phases (4 atoms): 26 s on 8 vCPUs (AMD EPYC).", "r²SCAN+rVV10 relaxations and elastic bands of a clean wall in the DFT code, with starts or steps proposed by the learned potential PET-MAD (36 atoms): 259 s on 8 vCPUs (AMD EPYC).", "r²SCAN+rVV10 single points, with a search for lower electronic states (36 atoms): 39 s on 8 vCPUs (AMD EPYC).", "r²SCAN+rVV10 relaxations of the alloy's two single domains, in the DFT code, with starts or steps proposed by the learned potential PET-MAD (216 atoms): 642 s on 16 vCPUs (AMD EPYC)."]}